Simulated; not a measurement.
{"series": "The slip by 1/6[1 1 -2] on (1 1 1), in the glide set in diamond-cubic Si, by free carriers", "what_changes": "the free carriers", "about": "These values are gathered from the members' own records, and the series may have further members that aren't given here. A pair of members is compared in the methods that have both. The methods disagree on it if two put it in opposite orders, each by more than any stated margin, and it's otherwise too close to tell if one is within that margin. Signs are counted likewise. A percentage is null where the mean size is within the margin. Agreement between methods doesn't show that they're right.", "quantities": [{"quantity": "the highest energy on the straight path, in mJ/m²", "methods_and_checks": [{"for": ["10×10²⁰ free electrons per cm³", "2×10²⁰ free electrons per cm³", "2×10²⁰ free holes per cm³", "10×10²⁰ free holes per cm³"], "about": "r²SCAN relaxed a member in the DFT code, with plane waves and PAW, and any other functional is a single point on that structure, scaled to its own volume but for HSE06 and TASK. The carriers have a uniform background of opposite charge in place of dopants, in the neutral crystal's lattice. The smearing weakens their binding, and a deep level can draw only on the carriers of this short cell. The energy of slip hasn't been checked against measurements. The effect of strain or of carriers hasn't been checked against measurements."}, {"for": ["none"], "about": "r²SCAN relaxed a member in the DFT code, with plane waves and PAW, and any other functional is a single point on that structure, scaled to its own volume but for HSE06 and TASK. The energy of slip hasn't been checked against measurements."}], "members": [{"member": "10×10²⁰ free electrons per cm³", "r2SCAN": 1929.0, "HSE06": 2006.0, "PBEsol": 1780.0, "LDA": 1808.0}, {"member": "2×10²⁰ free electrons per cm³", "r2SCAN": 1925.0, "HSE06": 2008.0, "PBEsol": 1767.0, "LDA": 1792.0}, {"member": "none", "r2SCAN": 1912.0, "HSE06": 1994.0, "PBEsol": 1751.0, "LDA": 1776.0}, {"member": "2×10²⁰ free holes per cm³", "r2SCAN": 1853.0, "HSE06": 1916.0, "PBEsol": 1709.0, "LDA": 1735.0}, {"member": "10×10²⁰ free holes per cm³", "r2SCAN": 1603.0, "HSE06": 1588.0, "PBEsol": 1512.0, "LDA": 1538.0}], "agreement": {"margin": 5.0, "all methods": {"on_each_member's_sign": {"agree": 5, "disagree": 0}, "on_each_pair's_order": {"agree": 9, "disagree": 0, "too_close_to_tell": 1}}, "HSE06 against r2SCAN": {"on_each_member's_sign": {"agree": 5, "disagree": 0}, "on_each_pair's_order": {"agree": 9, "disagree": 0, "too_close_to_tell": 1}, "mean_difference": 58.0, "mean_absolute_difference_as_percent_of_the_mean_size": 3.5, "mean_absolute_difference_in_changes_between_members_as_percent_of_their_mean_size": 29.7}, "PBEsol against r2SCAN": {"on_each_member's_sign": {"agree": 5, "disagree": 0}, "on_each_pair's_order": {"agree": 9, "disagree": 0, "too_close_to_tell": 1}, "mean_difference": -141.0, "mean_absolute_difference_as_percent_of_the_mean_size": 7.6, "mean_absolute_difference_in_changes_between_members_as_percent_of_their_mean_size": 21.3}, "LDA against r2SCAN": {"on_each_member's_sign": {"agree": 5, "disagree": 0}, "on_each_pair's_order": {"agree": 9, "disagree": 0, "too_close_to_tell": 1}, "mean_difference": -115.0, "mean_absolute_difference_as_percent_of_the_mean_size": 6.2, "mean_absolute_difference_in_changes_between_members_as_percent_of_their_mean_size": 21.7}}}]}